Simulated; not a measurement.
{"formula": "AgNb3S6", "space_group": "P6_3/mcm", "property": "orbital make-up of the electronic states", "method": {"name": "r²SCAN, with Löwdin's projections of the states", "program": "our DFT code", "known_error": "In our tests on 61 crystals, our DFT code and VASP agreed within 0.05 eV on a centre and 1 point on a share nine times in ten, but another choice of orbitals often changes a share by 10 to 60% of itself, and typically moves a centre by 0.1 eV, or by 0.3 for an early metal's d and 0.7 for a metal's p."}, "notes": ["Our DFT code projects the states on free atoms' orbitals, made orthogonal by Löwdin's method, and our own script averages over energy, so counts and shares are approximate."], "values": {"filled_shells": null, "shares_at_the_fermi_level_percent": null}, "structure": {"cell": {"a": 5.853, "c": 13.407}, "sites": [["Ag", "2b", 0, 0, 0], ["Nb", "2a", 0, 0, 0.25], ["Nb", "4c", "1/3", "2/3", 0.25], ["S", "12k", 0.3381, 0, 0.1351]], "relaxed_in": "r²SCAN", "starting_structure": "a guess, made by putting other elements into another crystal's structure, and relaxing or resizing it with learned potentials"}, "ground_state": {"method": "r²SCAN", "program": "our DFT code", "energy_above_hull_meV_per_atom": 0, "magnetic_order": "none"}, "notes_on_the_results": {"notes": ["A run for this analysis departs from the ground state's: a moment differs by 0.20 μB. So one of the two isn't converged, or they are in different states. For that reason its figures, which follow, don't count as the crystal's values. Filled states per atom, of the shells that this analysis covers, with their centre, and in brackets their mean energies around the 10% and the 90% mark: Ag 4d, 9.8 electrons at −3.68 eV (−5.15 to −1.92); Nb 4d, 4.0 electrons at −3.06 eV (−9.06 to −0.21); S 3p, 4.5 electrons at −3.46 eV (−5.48 to −1.35). Energies are from the Fermi level, and states are counted down to −12 eV, or −17 for Nb 4d and S 3p. A shell may have gaps between its marks, and a little weight in a distant band can pull either one far out.", "A run for this analysis departs from the ground state's: a moment differs by 0.20 μB. So one of the two isn't converged, or they are in different states. For that reason its figures, which follow, don't count as the crystal's values. States at the Fermi level, per eV and per atom of each element: Ag 4d 0.222, Nb 4d 1.400 and S 3p 0.195. So the states there are 4% Ag 4d, 72% Nb 4d, 20% S 3p and 5% in other orbitals. All the states, of both spins, per eV and atom: 0.587 at the Fermi level. Below it they average 0.810 over 0.3 eV and 0.506 over 1.5 eV, and above it 0.388 and 0.134. Within 1.5 eV of the Fermi level, and averaged over about 0.1 eV, that density is highest (0.84) at −0.15 eV, and stays above half of that from −0.47 to +0.13 eV. It is lowest (0.000) at +1.40 eV."]}, "run_times": {"this_property": ["Our DFT code, r²SCAN single point with density of states, 4 runs (20 atoms, 845-point k-mesh for the density of states, spin-polarised): from 69 s (147 k-points) to 2.1 min (484 k-points) on 16 vCPUs (AMD EPYC), summing to 6.5 min."]}}